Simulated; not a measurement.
{"formula": "RaAsH", "space_group": "R3m", "property": "orbital make-up of the electronic states", "method": {"name": "r²SCAN+rVV10, with Löwdin's projections of the states", "program": "our DFT code", "known_error": "In our tests on 61 crystals, our DFT code and VASP agreed within 0.05 eV on a centre and 1 point on a share nine times in ten, but another choice of orbitals often changes a share by 10 to 60% of itself, and typically moves a centre by 0.1 eV, or by 0.3 for an early metal's d and 0.7 for a metal's p."}, "notes": ["Our DFT code projects the states on free atoms' orbitals, made orthogonal by Löwdin's method, and our own script averages over energy, so counts and shares are approximate.", "A shell's centre is the mean energy of the middle 80% of its filled states, over all its element's atoms, and its marks are the means around their 10% and 90% points. Its count includes its share of the bonds, so a formally empty shell has one too.", "Energies are from the valence-band top, and states are counted down to −12 eV, or −17 for As 4s and As 4p. A shell may have gaps between its marks, so its centre is a mean and needn't be a level. Weight in a distant band can pull a mark far out, and the centre too.", "The shares of the highest filled and the lowest empty state are means over any states that are degenerate with them. Those within 0.3 eV can differ, since a flatter band nearby can outweigh that state.", "The rest of the states lies in shells that aren't named, such as most elements' outer s, or in no orbital, as between the atoms. Most metals' empty p shells aren't projected on, so their neighbours' counts and shares take in part of that weight.", "The empty d shell of Ra is projected on for the shares, and not for the counts.", "The d shell of Ra is wide enough to take in part of the neighbours' states, so its weight in the filled states can be too high.", "The values leave out spin–orbit coupling.", "The remaining notes are on the crystal's structure and ground state.", "Nearly all the compounds of Ra from which the hull is built are copies of like elements' compounds, so a missing competing phase is likelier than usual.", "The gap in r²SCAN+rVV10 is typically 20 to 30% too narrow, by our tests.", "With spin–orbit coupling a gap in r²SCAN+rVV10 is usually too narrow, so it needn't be nearer the real one than the gap without."], "structure": {"cell": {"a": 5.163, "c": 11.01}, "sites": [["Ra", "3a", 0, 0, 0], ["As", "3a", 0, 0, 0.4964], ["H", "3a", 0, 0, 0.3562]], "relaxed_in": "r²SCAN+rVV10", "starting_structure": "a guess, made by putting other elements into another crystal's structure, with its cell estimated from like compounds, by learned potentials and a fit to DFT's volumes"}, "values": {"filled_shells": {"As 4s": {"electrons_per_atom": 1.7, "centre_eV": -9.66, "lower_mark_eV": -12.1, "upper_mark_eV": -4.2}, "As 4p": {"electrons_per_atom": 4.5, "centre_eV": -1.53, "lower_mark_eV": -4.6, "upper_mark_eV": -0.5}, "H 1s": {"electrons_per_atom": 1.0, "centre_eV": -5.88, "lower_mark_eV": -10.3, "upper_mark_eV": -3.9}}, "shares_within_0.3_eV_of_the_valence_band_top_percent": {"As 4p": 87, "Ra 6d": 9, "the rest": 4}, "shares_within_0.3_eV_of_the_conduction_band_bottom_percent": {"Ra 6d": 78, "As 4p": 17, "H 1s": 2, "As 4s": 1, "the rest": 3}, "shares_of_the_highest_filled_state_percent": {"As 4p": 95, "Ra 6d": 1, "the rest": 4}, "shares_of_the_lowest_empty_state_percent": {"Ra 6d": 81, "As 4p": 16, "H 1s": 2, "the rest": 2}}, "ground_state": {"method": "r²SCAN+rVV10", "program": "our DFT code", "energy_above_hull_meV_per_atom": 0, "magnetic_order": "none"}, "run_times": {"this_property": ["Our DFT code, r²SCAN+rVV10 single point with density of states, 2 runs (3 atoms, 6×6×6 k-mesh, 14×14×14 k-mesh for the density of states): 45 to 46 s each on 4 vCPUs (Intel Xeon).", "Of these, the runs added for the analysis of the shells (methods run: r²SCAN+rVV10) used 3.0 vCPU-minutes.", "Of these, the runs added for the analysis of the band edges (methods run: r²SCAN+rVV10) used 3.1 vCPU-minutes.", "A calculation may also rest on runs that weren't added for it."]}}